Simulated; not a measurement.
{"series": "Sn clusters on Mo(110), with half a layer of O in threefold hollows (2×1)", "what_changes": "the number of atoms", "about": "These values are gathered from the members' own records, and the series may have further members that aren't given here. A pair of members is compared in the methods that have both. The methods disagree on it if two put it in opposite orders, each by more than any stated margin, and it's otherwise too close to tell if one is within that margin. Signs are counted likewise. A percentage is null where the mean size is within the margin. Agreement between methods doesn't show that they're right.", "quantities": [{"quantity": "binding of the last atom, against a lone adatom, in eV", "methods_and_checks": ["Slab DFT in our DFT code, on the lowest flat and heaped clusters that a search with learned potentials and DFT found. Each semilocal method relaxed those, and any hybrid's or VASP's values are single points. A positive binding is a gain. One that breaks or much stretches a bond of the slab counts as reacted, and is used only where no other was found, or where most clusters react. A cluster is heaped if an atom sits on top of others, or stands over 1.2 Å above one and clearly further from the slab, so an upright one counts. Any other is called flat, and can be tilted, puckered or even three-dimensional. Either may be a saddle. This method missed our own marks against measurements. In r²SCAN+rVV10, dimers' binding on metals had a median error of 47% (0.09 eV; always guessing the measured median gives 34%), too strong in 6 of 14, with the right sign in 10 of 11 changes over 0.1 eV. Lone atoms' binding, nearly all on metals, had a median error of 26% (0.53 eV; always guessing the measured median gives 15%), too strong in 21 of 26, with the right sign in 48 of 62 changes over 0.1 eV. Whether the flat cluster of six is the lower gave the observed wetting in 50 of 59 pairs, and wrongly said 'wets' in 9 and 'does not wet' in 0, while guessing that metals alone are wetted gets 50. No nitride, silica or passivated face was among these. The search can miss a form's lowest cluster, and the slab, its mesh or a sheet's cell can be too small. A search of twice the effort from another seed, on 25 random pairs whose surface mostly stays intact, ended over 0.1 eV lower for 8 of 129 structures and as much higher for 1 (by at most 1.2 eV, or 11% of that one's binding against free atoms). It found 6 forms that the first hadn't, and missed 3. With a denser mesh (and a metal one layer thicker) or a wider sheet, the binding per atom of 12 clusters of four against free atoms moved by at most 0.09 eV (2%). Heaped less flat moved by at most 0.11 eV (10% of its mean size), but for one case whose new search missed the lowest heap, by 2.0 eV."], "members": [{"member": "2 atoms", "note": "Its own record lists doubts.", "r²SCAN+rVV10": 0.0, "RPBE": -0.03, "PBEsol": 0.04}, {"member": "3 atoms", "note": "Its own record lists doubts.", "r²SCAN+rVV10": -0.09, "RPBE": -0.14, "PBEsol": -0.04}, {"member": "4 atoms", "note": "Its own record lists doubts.", "r²SCAN+rVV10": -0.27, "RPBE": -0.42, "PBEsol": -0.38}, {"member": "5 atoms", "note": "Its own record lists doubts.", "r²SCAN+rVV10": 0.26, "RPBE": 0.13, "PBEsol": 0.29}, {"member": "6 atoms", "note": "A reacted structure lies 1.9 eV lower in r²SCAN+rVV10. Its own record lists doubts.", "r²SCAN+rVV10": 0.06, "RPBE": -0.1, "PBEsol": 0.02}], "agreement": {"margin": 0.05, "all methods": {"on_each_member's_sign": {"agree": 2, "disagree": 1, "too_close_to_tell": 2}, "on_each_pair's_order": {"agree": 8, "disagree": 1, "too_close_to_tell": 1}}, "RPBE against r²SCAN+rVV10": {"on_each_member's_sign": {"agree": 3, "disagree": 1, "too_close_to_tell": 1}, "on_each_pair's_order": {"agree": 8, "disagree": 1, "too_close_to_tell": 1}, "mean_difference": -0.104, "mean_absolute_difference_as_percent_of_the_mean_size": 76.5, "mean_absolute_difference_in_changes_between_members_as_percent_of_their_mean_size": 29.8}, "PBEsol against r²SCAN+rVV10": {"on_each_member's_sign": {"agree": 2, "disagree": 0, "too_close_to_tell": 3}, "on_each_pair's_order": {"agree": 9, "disagree": 0, "too_close_to_tell": 1}, "mean_difference": -0.006, "mean_absolute_difference_as_percent_of_the_mean_size": 39.7, "mean_absolute_difference_in_changes_between_members_as_percent_of_their_mean_size": 33.1}}}, {"quantity": "heaped less flat, for the whole cluster (positive if flat is lower), in eV", "methods_and_checks": ["Slab DFT in our DFT code, on the lowest flat and heaped clusters that a search with learned potentials and DFT found. Each semilocal method relaxed those, and any hybrid's or VASP's values are single points. A positive binding is a gain. One that breaks or much stretches a bond of the slab counts as reacted, and is used only where no other was found, or where most clusters react. A cluster is heaped if an atom sits on top of others, or stands over 1.2 Å above one and clearly further from the slab, so an upright one counts. Any other is called flat, and can be tilted, puckered or even three-dimensional. Either may be a saddle. This method missed our own marks against measurements. In r²SCAN+rVV10, dimers' binding on metals had a median error of 47% (0.09 eV; always guessing the measured median gives 34%), too strong in 6 of 14, with the right sign in 10 of 11 changes over 0.1 eV. Lone atoms' binding, nearly all on metals, had a median error of 26% (0.53 eV; always guessing the measured median gives 15%), too strong in 21 of 26, with the right sign in 48 of 62 changes over 0.1 eV. Whether the flat cluster of six is the lower gave the observed wetting in 50 of 59 pairs, and wrongly said 'wets' in 9 and 'does not wet' in 0, while guessing that metals alone are wetted gets 50. No nitride, silica or passivated face was among these. The search can miss a form's lowest cluster, and the slab, its mesh or a sheet's cell can be too small. A search of twice the effort from another seed, on 25 random pairs whose surface mostly stays intact, ended over 0.1 eV lower for 8 of 129 structures and as much higher for 1 (by at most 1.2 eV, or 11% of that one's binding against free atoms). It found 6 forms that the first hadn't, and missed 3. With a denser mesh (and a metal one layer thicker) or a wider sheet, the binding per atom of 12 clusters of four against free atoms moved by at most 0.09 eV (2%). Heaped less flat moved by at most 0.11 eV (10% of its mean size), but for one case whose new search missed the lowest heap, by 2.0 eV."], "members": [{"member": "3 atoms", "note": "Its own record lists doubts.", "r²SCAN+rVV10": 0.84, "RPBE": 0.52, "PBEsol": 0.8}, {"member": "4 atoms", "note": "Its own record lists doubts.", "r²SCAN+rVV10": 0.6, "RPBE": 0.36, "PBEsol": 0.52}, {"member": "5 atoms", "note": "Its own record lists doubts.", "r²SCAN+rVV10": 0.69, "RPBE": 0.4}, {"member": "6 atoms", "note": "A reacted structure lies 1.9 eV lower in r²SCAN+rVV10. Its own record lists doubts.", "r²SCAN+rVV10": 0.56, "RPBE": 0.22, "PBEsol": 0.45}], "agreement": {"margin": 0.05, "all methods": {"on_each_member's_sign": {"agree": 4, "disagree": 0}, "on_each_pair's_order": {"agree": 4, "disagree": 0, "too_close_to_tell": 2}}, "RPBE against r²SCAN+rVV10": {"on_each_member's_sign": {"agree": 4, "disagree": 0}, "on_each_pair's_order": {"agree": 4, "disagree": 0, "too_close_to_tell": 2}, "mean_difference": -0.297, "mean_absolute_difference_as_percent_of_the_mean_size": 44.2, "mean_absolute_difference_in_changes_between_members_as_percent_of_their_mean_size": 35.5}, "PBEsol against r²SCAN+rVV10": {"on_each_member's_sign": {"agree": 3, "disagree": 0}, "on_each_pair's_order": {"agree": 2, "disagree": 0, "too_close_to_tell": 1}, "mean_difference": -0.0767, "mean_absolute_difference_as_percent_of_the_mean_size": 11.5, "mean_absolute_difference_in_changes_between_members_as_percent_of_their_mean_size": 25.0}}}]}